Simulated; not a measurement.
{"series": "Adsorption of OHx on α-cristobalite SiO₂(101) with 4.9 Si–H per nm²", "what_changes": "the number of H", "about": "These values are gathered from the members' own records, and the series may have further members that aren't given here. A pair of members is compared in the methods that have both. The methods disagree on it if two put it in opposite orders, each by more than any stated margin, and it's otherwise too close to tell if one is within that margin. Signs are counted likewise. A percentage is null where the mean size is within the margin. Agreement between methods doesn't show that they're right.", "quantities": [{"quantity": "adsorption energy, in eV", "methods_and_checks": ["Plane-wave PAW DFT, with one adsorbate in a periodic slab's cell. A learned potential proposed the poses, r²SCAN+rVV10 relaxed the best, and the other functionals took its lowest structure, which they relaxed again on metals and left as it was elsewhere, so another form may be lower in them. Each value is for the lowest structure found in which the adsorbate stays whole, counted from the clean slab and the free adsorbate, and is negative for binding. A member that reacted in every start, or in effect in its lowest structure, is missing. Reactions weren't searched for and no barrier was calculated, so a member with no remark on a lower product may be only metastable too. Members can also differ in their cell, as each one's coverage shows, and unlike surfaces in their slab's thickness and in how fully they're ended."], "members": [{"member": "O", "note": "0.6 per nm²; O bonded to the surface's Si at 1.67 Å, with 1 Si–O bond of the slab opened; the search also met a lower product of a reaction, at -6.43 eV in r²SCAN+rVV10; its class is unchecked against measurements", "r²SCAN+rVV10": -1.26, "rev-vdW-DF2": -1.66, "RPBE-D3": -1.3, "HSE06-D3": -1.04, "ωB97M-V": -1.16}, {"member": "H2O", "note": "0.6 per nm²; hydrogen-bonded; its class is unchecked against measurements", "r²SCAN+rVV10": -0.28, "rev-vdW-DF2": -0.22, "RPBE-D3": -0.2, "HSE06-D3": -0.23, "ωB97M-V": -0.26}], "agreement": {"margin": 0.05, "all methods": {"on_each_member's_sign": {"agree": 2, "disagree": 0}, "on_each_pair's_order": {"agree": 1, "disagree": 0}}, "rev-vdW-DF2 against r²SCAN+rVV10": {"on_each_member's_sign": {"agree": 2, "disagree": 0}, "on_each_pair's_order": {"agree": 1, "disagree": 0}, "mean_difference": -0.17, "mean_absolute_difference_as_percent_of_the_mean_size": 29.9, "mean_absolute_difference_in_changes_between_members_as_percent_of_their_mean_size": 46.9}, "RPBE-D3 against r²SCAN+rVV10": {"on_each_member's_sign": {"agree": 2, "disagree": 0}, "on_each_pair's_order": {"agree": 1, "disagree": 0}, "mean_difference": 0.02, "mean_absolute_difference_as_percent_of_the_mean_size": 7.8, "mean_absolute_difference_in_changes_between_members_as_percent_of_their_mean_size": 12.2}, "HSE06-D3 against r²SCAN+rVV10": {"on_each_member's_sign": {"agree": 2, "disagree": 0}, "on_each_pair's_order": {"agree": 1, "disagree": 0}, "mean_difference": 0.135, "mean_absolute_difference_as_percent_of_the_mean_size": 17.5, "mean_absolute_difference_in_changes_between_members_as_percent_of_their_mean_size": 17.3}, "ωB97M-V against r²SCAN+rVV10": {"on_each_member's_sign": {"agree": 2, "disagree": 0}, "on_each_pair's_order": {"agree": 1, "disagree": 0}, "mean_difference": 0.06, "mean_absolute_difference_as_percent_of_the_mean_size": 7.8, "mean_absolute_difference_in_changes_between_members_as_percent_of_their_mean_size": 8.2}}}]}